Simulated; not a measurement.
{"title": "Ordered monolayers of R–SH (R = ethyl) on bare Cu₂O(111)", "method": "Plane-wave PAW DFT in VASP 6.6.1, at 0 K with no vibrations. rev-vdW-DF2 relaxed the structures, and r²SCAN+rVV10, optB88-vdW and BEEF-vdW are single points on those. The three vdW-DFs use VASP's recommended PAW datasets at 500 eV, and r²SCAN+rVV10 harder ones at 600 eV. The single points have real-space projectors, a dipole correction and on a metal a finer mesh of k-points than the relaxations. Smearing is Gaussian, of 0.15 eV on a metal and otherwise 0.03, and energies are extrapolated to none. At each density, rigid molecules with extended chains were packed from random starts, the learned potential PET-MAD-S with D3 relaxed and varied the best of those, and DFT relaxed the lowest few. The free molecule is the lowest of up to four conformers, with its chain extended. A second search on the potential began from the lowest arrangements of the heads and their protons that it had found with ethyl tails.", "known_errors": "This kind of calculation missed our marks against measured monolayers, each of which was compared at its measured density, or else at the one with the lowest energy per molecule. For 33 layers the change of work function was off by 0.5 to 0.6 eV (69 to 87%, by the functional), mostly too negative, which is about as poor as guessing one value. Only 8 of those were measured from a clean face, and there rev-vdW-DF2 was off by 0.4 eV (56%). The tilts of 22 were off by 23° (109%), mostly too large. The thicknesses of 13 were off by 18%, and the densities of 18 by 19%, both mostly too small. The energies are unchecked. A second, harder search of 55 random layers found a packing over 0.1 eV lower for 3 of them, by up to 0.3 eV (16%). It moved their changes of work function, which depend strongly on the packing, by about 0.14 eV (12%) on average, and by up to 1.6 eV. Finer k-points moved 16 layers' energies by at most 0.02 eV (0.3% on average). The layer is a perfect crystal with at most three molecules in its cell, on a flat face. So small a cell can space the heads unevenly, which overstates a layer's crowding. A real layer has disordered chains, domains and pinholes, and may rebuild the face, as thiolates do on Cu, Ag and Au by binding adatoms. The search started from the stated form of the head, with acidic protons free to move, so another form may be lower. No barrier to forming the layer, or to its falling apart, was calculated. The energies leave out the entropy that a gas loses on binding, and any solvent, so they don't by themselves say which density forms. ", "face": {"name": "bare Cu₂O(111)", "made": "The slab was cut from the bulk crystal, with 4 trilayers, of which the lowest 2 are held. Its back is bare and relaxed. It keeps the lattice constants of r²SCAN+rVV10, and was relaxed again in each layer's own cell.", "reference": "In some cells the clean face takes another form, which in rev-vdW-DF2 lowers its energy by 0.13 eV per nm², and changes its work function by -0.13 eV. The energies and changes of work function all count from that form, whose gain per area and vacuum level are from runs in one such cell.", "caveat": "This is the stoichiometric face, whose singly bonded Cu have sunk sideways, 1.6 Å from their sites, and move easily. A face without them may be more stable, and wasn't tried."}, "molecule": {"formula": "C₂H₆S", "smiles": "SCC", "R": "ethyl"}, "equation": "R–SH → RS* + H*", "notation": "* marks what is on the face, and a negative energy is downhill from the clean face and the gas. The H* is on one of the face's anions. A tilt is from the face's normal, and the thickness runs from the clean face's highest atom to each molecule's highest, both other than H, and is averaged over the cell's molecules. The change of work function is that of the vacuum level over the face, against that under the slab. It leaves out band bending.", "layers": [{"molecules_per_nm²": 4.84, "area_per_molecule_Å²": 20.7, "molecules_in_the_cell": 3, "k_points": "2×3", "energy_of_the_equation_per_molecule_eV": {"rev-vdW-DF2": -1.79, "r²SCAN+rVV10": -1.93, "optB88-vdW": -1.88, "BEEF-vdW": -1.53}, "energy_per_area_in_rev-vdW-DF2_eV_per_nm²": -8.7, "change_of_work_function_eV": {"rev-vdW-DF2": -1.43, "r²SCAN+rVV10": -1.45, "optB88-vdW": -1.43, "BEEF-vdW": -1.32}, "thickness_Å": 3.5, "each_molecule's_bonds_to_the_face_Å": ["S–Cu 2.15, S–Cu 2.16", "S–Cu 2.16, S–Cu 2.16", "S–Cu 2.15, S–Cu 2.17"], "packings_relaxed_with_the_potential": 383, "DFT's_other_packings_above_it_eV_per_molecule": [0.09, 0.2], "doubts": ["Some of these results are doubtful; see the notes after them."], "notes_on_the_results": {"doubts": ["The molecules have pulled 2 Cu a cell out of the face, so they may go on to etch it."]}}, {"molecules_per_nm²": 3.23, "area_per_molecule_Å²": 31.0, "molecules_in_the_cell": 1, "k_points": "3×3", "energy_of_the_equation_per_molecule_eV": {"rev-vdW-DF2": -1.78, "r²SCAN+rVV10": -1.98, "optB88-vdW": -1.86, "BEEF-vdW": -1.49}, "energy_per_area_in_rev-vdW-DF2_eV_per_nm²": -5.7, "change_of_work_function_eV": {"rev-vdW-DF2": -0.7, "r²SCAN+rVV10": -0.67, "optB88-vdW": -0.7, "BEEF-vdW": -0.58}, "thickness_Å": 2.8, "each_molecule's_bonds_to_the_face_Å": ["S–Cu 2.15, S–Cu 2.18"], "packings_relaxed_with_the_potential": 154, "DFT's_other_packings_above_it_eV_per_molecule": [0.0, 0.03], "notes_on_the_results": {"doubts": ["One of the face's Cu has moved by 1.8 Å under the layer, and the values include that change of the face."]}}], "between_the_densities": {"molecules_per_nm²_with_the_lowest_energy_per_molecule": {"rev-vdW-DF2": 4.84, "r²SCAN+rVV10": 3.23, "optB88-vdW": 4.84, "BEEF-vdW": 4.84}, "one_density_is_within_0.05_eV_of_the_lowest_in_every_method": true, "energy_of_each_added_molecule_eV": {"from 3.23 to 4.84 per nm²": {"rev-vdW-DF2": -1.8, "r²SCAN+rVV10": -1.8, "optB88-vdW": -1.9, "BEEF-vdW": -1.6}}, "note": "An added molecule's energy is a small difference between two layers, which magnifies their errors several times."}, "structure_of_one_layer": {"molecules_per_nm²": 4.84, "cell_Å": [[0.0, 10.362, 0.0], [-5.982, 0.0, 0.0], [0.0, 0.0, 30.0]], "atoms_Å": ["O -5.47 6.92 1.00 held", "Cu -2.01 4.68 2.22 held", "Cu -0.87 7.84 1.72 held", "Cu -4.03 7.78 1.63 held", "Cu -5.60 5.26 1.69 held", "O -2.49 8.65 2.11 held", "O -3.14 5.58 3.47 held", "Cu -2.94 8.86 3.91 held", "Cu -4.65 6.40 4.16 held", "Cu -1.66 6.41 4.21 held", "Cu -0.22 9.05 4.25 held", "O -0.15 7.29 4.84 held", "O -3.23 8.99 5.77", "Cu -0.22 7.24 6.68", "Cu -4.71 9.87 6.50", "Cu -1.74 9.89 6.45", "Cu -3.25 7.26 6.50", "O -3.23 5.57 7.28", "O -0.29 7.21 8.54", "Cu -3.29 5.38 9.16", "Cu 0.17 9.34 11.05", "Cu -4.62 8.06 8.93", "Cu 1.18 6.76 11.21", "O -2.88 8.76 9.25", "O -2.48 1.74 1.00 held", "Cu -5.00 9.86 2.22 held", "Cu -3.86 2.66 1.72 held", "Cu -1.04 2.60 1.63 held", "Cu -2.60 0.08 1.69 held", "O -5.48 3.47 2.11 held", "O -0.15 0.39 3.47 held", "Cu -5.93 3.68 3.91 held", "Cu -1.66 1.22 4.16 held", "Cu -4.65 1.23 4.21 held", "Cu -3.21 3.87 4.25 held", "O -3.14 2.11 4.84 held", "O -0.24 3.87 5.77", "Cu -3.17 2.08 6.70", "Cu -1.76 4.72 6.48", "Cu -4.69 4.70 6.48", "Cu -0.22 2.14 6.50", "O -0.24 0.38 7.17", "O -3.19 2.07 8.56", "Cu -0.08 11.08 9.01", "Cu -4.74 3.14 8.76", "Cu -1.68 3.15 8.80", "Cu -3.04 10.59 8.82", "O -0.22 4.18 9.34", "S 0.51 11.47 11.04", "C -0.90 12.21 12.00", "C -2.00 11.24 12.38", "H -0.42 12.63 12.90", "H -1.27 13.06 11.40", "H -2.52 10.85 11.49", "H -2.76 11.75 13.00", "H -1.60 10.39 12.96", "S 2.85 5.39 11.31", "C 1.91 3.95 12.00", "C 1.99 3.96 13.52", "H 0.88 3.99 11.63", "H 2.37 3.04 11.58", "H 3.03 3.96 13.86", "H 1.49 3.07 13.94", "H 1.49 4.86 13.93", "S -0.81 7.50 11.59", "C -1.09 7.54 13.42", "C 0.10 8.02 14.23", "H -1.98 8.17 13.58", "H -1.37 6.50 13.68", "H 0.99 7.40 14.03", "H -0.12 7.96 15.31", "H 0.35 9.06 13.98", "H -0.26 5.12 9.05", "H -2.59 8.60 10.18", "H -1.09 7.73 8.81"]}, "run_times": ["rev-vdW-DF2 relaxation of a molecule in VASP, with the learned potential PET-MAD-S choosing the steps, 2 runs (9 atoms): 448 to 535 s each on 8 vCPUs (AMD EPYC, Intel Xeon).", "single points of a molecule in VASP, in rev-vdW-DF2, optB88-vdW, BEEF-vdW (9 atoms): 409 s on 8 vCPUs (AMD EPYC).", "single points of a molecule in VASP, in r²SCAN+rVV10 (9 atoms): 461 s on 8 vCPUs (AMD EPYC).", "search over packings with the learned potential PET-MAD-S and D3, 5 runs (75 atoms): 306 to 883 s each on 32 vCPUs (AMD EPYC, Intel Xeon).", "rev-vdW-DF2 relaxation in VASP, with the learned potential PET-MAD-S choosing the steps, 3 runs (75 atoms): 712 to 3,043 s each on 32 vCPUs (AMD EPYC).", "rev-vdW-DF2 relaxation in VASP, with the learned potential PET-MAD-S choosing the steps, 7 runs (24 to 48 atoms): 687 to 6,085 s each on 16 vCPUs (AMD EPYC, Intel Xeon).", "single points in VASP, in rev-vdW-DF2, optB88-vdW, BEEF-vdW (75 atoms): 825 s on 32 vCPUs (AMD EPYC).", "single points in VASP, in r²SCAN+rVV10, 4 runs (24 to 75 atoms): 249 to 714 s each on 32 vCPUs (AMD EPYC).", "single points in VASP, in rev-vdW-DF2, with spin (75 atoms): 613 s on 32 vCPUs (Intel Xeon).", "single points in VASP, in rev-vdW-DF2, optB88-vdW, BEEF-vdW, 3 runs (24 to 48 atoms): 709 to 1,116 s each on 16 vCPUs (AMD EPYC, Intel Xeon).", "search over packings with the learned potential PET-MAD-S and D3, 5 runs (33 atoms): 146 to 185 s each on 16 vCPUs (AMD EPYC).", "single points in VASP, in rev-vdW-DF2, with spin (33 atoms): 332 s on 16 vCPUs (AMD EPYC)."]}